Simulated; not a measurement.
{"series": "Adsorption of ZnEt2 on β-Si₃N₄(0001)", "what_changes": "how the surface is ended", "about": "These values are gathered from the members' own records, and the series may have further members that aren't given here. A pair of members is compared in the methods that have both. The methods disagree on it if two put it in opposite orders, each by more than any stated margin, and it's otherwise too close to tell if one is within that margin. Signs are counted likewise. A percentage is null where the mean size is within the margin. Agreement between methods doesn't show that they're right.", "quantities": [{"quantity": "adsorption energy, in eV", "methods_and_checks": ["Plane-wave PAW DFT, with one adsorbate in a periodic slab's cell. A learned potential proposed the poses, r²SCAN+rVV10 relaxed the best, and the other functionals took its lowest structure, which they relaxed again on metals and left as it was elsewhere, so another form may be lower in them. Each value is for the lowest structure found in which the adsorbate stays whole, counted from the clean slab and the free adsorbate, and is negative for binding. A member that reacted in every start, or in effect in its lowest structure, is missing. Reactions weren't searched for and no barrier was calculated, so a member with no remark on a lower product may be only metastable too. Members can also differ in their cell, as each one's coverage shows, and unlike surfaces in their slab's thickness and in how fully they're ended."], "members": [{"member": "bare β-Si₃N₄(0001)", "note": "0.7 per nm²; H partly bonded to the surface's Si at 1.77 Å; counted from a metastable form of the clean slab; the search also met a lower product of a reaction, at -4.42 eV in r²SCAN+rVV10; its class is unchecked against measurements", "r²SCAN+rVV10": -0.71, "rev-vdW-DF2": -0.59, "RPBE-D3": -0.57, "HSE06-D3": -0.75, "ωB97M-V": -0.67}, {"member": "β-Si₃N₄(0001) with 6.0 Cl and 6.0 NH per nm²", "note": "0.7 per nm²; no bond to the surface; the search also met a lower product of a reaction, at -1.19 eV in r²SCAN+rVV10; its class is unchecked against measurements", "r²SCAN+rVV10": -0.42, "rev-vdW-DF2": -0.36, "RPBE-D3": -0.39, "HSE06-D3": -0.48, "ωB97M-V": -0.47}, {"member": "β-Si₃N₄(0001) with 6.0 F and 6.0 NH per nm²", "note": "0.7 per nm²; no bond to the surface; its class is unchecked against measurements", "r²SCAN+rVV10": -0.58, "rev-vdW-DF2": -0.43, "RPBE-D3": -0.51, "HSE06-D3": -0.58, "ωB97M-V": -0.59}, {"member": "β-Si₃N₄(0001) with 6.0 Si–H and 6.0 NH per nm²", "note": "0.7 per nm²; no bond to the surface; its class is unchecked against measurements", "r²SCAN+rVV10": -0.64, "rev-vdW-DF2": -0.52, "RPBE-D3": -0.68, "HSE06-D3": -0.73, "ωB97M-V": -0.69}, {"member": "β-Si₃N₄(0001) with 6.0 NH₂ and 6.0 NH per nm²", "note": "0.7 per nm²; Zn bonded to the surface's N at 2.21 Å; its class is unchecked against measurements", "r²SCAN+rVV10": -0.75, "rev-vdW-DF2": -0.52, "RPBE-D3": -0.74, "HSE06-D3": -0.77, "ωB97M-V": -0.76}, {"member": "β-Si₃N₄(0001) with 6.0 OH and 6.0 NH per nm²", "note": "0.7 per nm²; Zn partly bonded to the surface's O at 2.58 Å; counted from a metastable form of the clean slab; its class is unchecked against measurements", "r²SCAN+rVV10": -0.63, "rev-vdW-DF2": -0.43, "RPBE-D3": -0.51, "HSE06-D3": -0.63, "ωB97M-V": -0.68}], "agreement": {"margin": 0.05, "all methods": {"on_each_member's_sign": {"agree": 6, "disagree": 0}, "on_each_pair's_order": {"agree": 9, "disagree": 2, "too_close_to_tell": 4}}, "rev-vdW-DF2 against r²SCAN+rVV10": {"on_each_member's_sign": {"agree": 6, "disagree": 0}, "on_each_pair's_order": {"agree": 11, "disagree": 0, "too_close_to_tell": 4}, "mean_difference": 0.147, "mean_absolute_difference_as_percent_of_the_mean_size": 23.6, "mean_absolute_difference_in_changes_between_members_as_percent_of_their_mean_size": 54.6}, "RPBE-D3 against r²SCAN+rVV10": {"on_each_member's_sign": {"agree": 6, "disagree": 0}, "on_each_pair's_order": {"agree": 11, "disagree": 1, "too_close_to_tell": 3}, "mean_difference": 0.055, "mean_absolute_difference_as_percent_of_the_mean_size": 11.0, "mean_absolute_difference_in_changes_between_members_as_percent_of_their_mean_size": 62.0}, "HSE06-D3 against r²SCAN+rVV10": {"on_each_member's_sign": {"agree": 6, "disagree": 0}, "on_each_pair's_order": {"agree": 10, "disagree": 0, "too_close_to_tell": 5}, "mean_difference": -0.035, "mean_absolute_difference_as_percent_of_the_mean_size": 5.6, "mean_absolute_difference_in_changes_between_members_as_percent_of_their_mean_size": 31.7}, "ωB97M-V against r²SCAN+rVV10": {"on_each_member's_sign": {"agree": 6, "disagree": 0}, "on_each_pair's_order": {"agree": 10, "disagree": 0, "too_close_to_tell": 5}, "mean_difference": -0.0217, "mean_absolute_difference_as_percent_of_the_mean_size": 5.6, "mean_absolute_difference_in_changes_between_members_as_percent_of_their_mean_size": 29.8}}}]}